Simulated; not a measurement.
{"property": "wetting of a surface by a metal: the energies of its first pseudomorphic layers", "metal": "W", "substrate": "monolayer WSe₂", "series": ["Whole layers on monolayer WSe₂, by the metal", "Whole layers of W, by the substrate"], "slab": "It's one free-standing layer. Its cell has 3 atoms.", "method": "Plane-wave PAW DFT, with a dipole correction, a 15×15 k-mesh and 0.15 eV of Gaussian smearing, from which the energies are extrapolated to none. r²SCAN+rVV10 (cutoff 450 eV) chose the structures. PBEsol (420 eV) and rev-vdW-DF2 (420 eV) relaxed those again wherever they give a value, with no wider search. Each of these has its own lattice constant. In the DFT code each final energy had a search for lower electronic states with collinear spins, which doesn't try every magnetic order. There is no spin–orbit, zero-point or thermal term, and no vibrations were calculated. The free atom is in each method's lowest state, which needn't be the real atom's.", "search": "Each layer has one atom in the face's smallest cell. It was relaxed from several symmetric places on each of the lowest stacks so far. Each method then relaxed the best again from a shifted start with no symmetry, while the other places may be saddles. Structures in which the metal tears the sheet weren't searched for, and can lie lower. The face's smallest cell allows nothing with a longer period, such as a slightly denser or looser layer, a dislocation, a ripple, or an alloy or antiferromagnetic order within a layer, any of which could lie lower. The clean face is unreconstructed too, which favours wetting where the real one reconstructs.", "definitions": "A layer's energy is the best stack's with it less the best without it, for each atom, over the unstrained bulk metal. If the first is negative, a whole layer is lower than large islands on this bare surface, so the metal wets it in equilibrium. If it's positive, this pseudomorphic layer alone doesn't wet.", "known_errors": "This method missed our own mark against measurements. In r²SCAN+rVV10 the first layer's sign gave the observed growth in 29 of 35 pairs, and wrongly said 'wets' in 1 and 'does not wet' in 5, while guessing that metals alone are wetted gets 29. Most of the latter misses are cobalt's. Real growth needn't be in equilibrium, and no nitride or carbide was among those pairs. On twelve of their own faces, metals' layers, which should be zero, were within 0.04 eV of it (about 1% of their cohesive energies). The smallest cell can hold a layer that isn't stable. ", "layers'_energies_over_the_bulk_metal_eV": {"layer 1": {"r²SCAN+rVV10": 4.75, "PBEsol": 4.41, "rev-vdW-DF2": 4.48}, "layer 2": {"r²SCAN+rVV10": -0.93, "PBEsol": -0.84, "rev-vdW-DF2": -1.03}, "layer 3": {"r²SCAN+rVV10": 1.61, "PBEsol": 1.53, "rev-vdW-DF2": 1.51}}, "agreement_on_the_sign": {"layer 1": "all 3 methods agree", "layer 2": "all 3 methods agree", "layer 3": "all 3 methods agree"}, "first_layer's_change_of_the_surface_energy_J_per_m2": {"r²SCAN+rVV10": 8.06, "PBEsol": 7.62, "rev-vdW-DF2": 7.6}, "first_layer's_binding_against_free_atoms_eV": {"r²SCAN+rVV10": 3.61, "PBEsol": 4.73, "rev-vdW-DF2": 4.25}, "free_atom's_unpaired_electrons": {"r²SCAN+rVV10": 6.0, "PBEsol": 6.0, "rev-vdW-DF2": 6.0}, "bulk_metal_cohesive_energy_eV": {"r²SCAN+rVV10": 8.35, "PBEsol": 9.14, "rev-vdW-DF2": 8.73}, "in_r²SCAN+rVV10": {"surface_cell_ang": [[3.299, 0.0], [1.65, 2.857]], "bulk_metal": "bcc, with a = 3.162 Å", "principal_strains_of_the_layers_percent": {"against its own bcc (110)": [27.8, 4.4], "against fcc (111) at the same volume per atom": [17.1, 17.1]}, "clean_slab": {"highest_filled_and_lowest_empty_level_on_the_mesh_from_the_vacuum_eV": [-5.35, -3.64]}, "with 1 layer": {"neighbours_beneath_from_the_first_layer_up": ["3 Se at 2.46 Å, and straight above W at a depth of 3.29 Å"], "top_layer's_other_places_over_this_one_eV": {"1 Se at 2.44 Å, and straight above Se at a depth of 2.44 Å": 0.32}, "bader_charges_from_the_first_layer_up_e": [0.46], "Hirshfeld_moments_from_the_first_layer_up_muB": [0.28], "top_layer's_d_band_centre_within_-10_to_8_eV_of_the_Fermi_level_eV": -0.32, "work_function_eV": 4.77, "atoms_ang": ["Se 1.650 0.952 1.996", "W 0.000 0.000 3.654", "Se 1.650 0.952 5.386", "W 4.949 2.857 6.947"]}, "with 2 layers": {"neighbours_beneath_from_the_first_layer_up": ["1 Se at 2.69 Å, and straight above Se at a depth of 2.69 Å", "3 W at 2.48 Å, and straight above W at a depth of 5.95 Å"], "bader_charges_from_the_first_layer_up_e": [0.18, -0.03], "Hirshfeld_moments_from_the_first_layer_up_muB": [0.0, 0.0], "top_layer's_d_band_centre_within_-10_to_8_eV_of_the_Fermi_level_eV": 0.23, "work_function_eV": 3.87, "atoms_ang": ["Se 1.650 0.954 1.986", "W 0.000 0.002 3.650", "Se 1.650 0.954 5.331", "W 1.650 0.954 8.017", "W 4.949 2.859 9.604"]}, "with 3 layers": {"neighbours_beneath_from_the_first_layer_up": ["1 Se at 2.58 Å, and straight above Se at a depth of 2.58 Å", "3 W at 2.60 Å", "3 W at 2.56 Å, and straight above W at a depth of 3.48 Å"], "bader_charges_from_the_first_layer_up_e": [0.16, 0.02, -0.04], "Hirshfeld_moments_from_the_first_layer_up_muB": [0.0, 0.0, 0.0], "top_layer's_d_band_centre_within_-10_to_8_eV_of_the_Fermi_level_eV": 0.31, "work_function_eV": 4.28, "atoms_ang": ["Se 1.155 0.667 1.724", "W -0.495 -0.286 3.388", "Se 1.155 0.667 5.062", "W 6.104 3.524 7.640", "W 7.753 4.476 9.409", "W 11.052 6.381 11.117"]}}, "notes_on_the_results": {"doubts": ["A stack of 1 under which the substrate had torn or sheared, by over 0.8 Å, was 0.38 eV lower in r²SCAN+rVV10, and was set aside."]}, "run_times": ["r²SCAN+rVV10 scan of a sheet's lattice constant in the DFT code (3 atoms): 15 s on 8 vCPUs (AMD EPYC).", "r²SCAN+rVV10 relaxation of a clean slab (3 atoms): 20 s on 16 vCPUs (AMD EPYC).", "r²SCAN+rVV10 relaxation of whole layers, with the search for lower states, in the DFT code, 23 runs (4 to 6 atoms): 55 to 338 s each on 8 vCPUs (AMD EPYC, Intel Xeon).", "r²SCAN+rVV10 relaxation of whole layers from a shifted start, with no symmetry, in the DFT code, 3 runs (4 to 6 atoms): 22 to 45 s each on 8 vCPUs (AMD EPYC).", "PBEsol scan of a sheet's lattice constant in the DFT code (3 atoms): 18 s on 8 vCPUs (AMD EPYC).", "PBEsol relaxation of a clean slab (3 atoms): 4 s on 16 vCPUs (AMD EPYC).", "PBEsol relaxation of whole layers, with the search for lower states, in the DFT code, 3 runs (4 to 6 atoms): 34 to 38 s each on 8 vCPUs (AMD EPYC).", "PBEsol relaxation of whole layers from a shifted start, with no symmetry, in the DFT code, 3 runs (4 to 6 atoms): 12 to 18 s each on 8 vCPUs (AMD EPYC).", "rev-vdW-DF2 scan of a sheet's lattice constant in the DFT code (3 atoms): 22 s on 8 vCPUs (AMD EPYC).", "rev-vdW-DF2 relaxation of a clean slab (3 atoms): 6 s on 16 vCPUs (AMD EPYC).", "rev-vdW-DF2 relaxation of whole layers, with the search for lower states, in the DFT code, 3 runs (4 to 6 atoms): 29 to 55 s each on 8 vCPUs (AMD EPYC).", "rev-vdW-DF2 relaxation of whole layers from a shifted start, with no symmetry, in the DFT code, 3 runs (4 to 6 atoms): 16 to 24 s each on 8 vCPUs (AMD EPYC).", "r²SCAN+rVV10 single point of a clean slab, with the search for lower states, in the DFT code (3 atoms): 19 s on 16 vCPUs (AMD EPYC).", "r²SCAN+rVV10 states of a free atom in the DFT code (1 atoms): 31 s on 8 vCPUs (AMD EPYC).", "r²SCAN+rVV10 relaxation of a bulk metal in the DFT code (1 atoms): 9 s on 8 vCPUs (AMD EPYC).", "PBEsol single point of a clean slab, with the search for lower states, in the DFT code (3 atoms): 12 s on 16 vCPUs (AMD EPYC).", "PBEsol states of a free atom in the DFT code (1 atoms): 13 s on 8 vCPUs (AMD EPYC).", "PBEsol relaxation of a bulk metal in the DFT code (1 atoms): 8 s on 8 vCPUs (AMD EPYC).", "rev-vdW-DF2 single point of a clean slab, with the search for lower states, in the DFT code (3 atoms): 13 s on 16 vCPUs (AMD EPYC).", "rev-vdW-DF2 states of a free atom in the DFT code (1 atoms): 30 s on 8 vCPUs (AMD EPYC).", "rev-vdW-DF2 relaxation of a bulk metal in the DFT code (1 atoms): 12 s on 8 vCPUs (AMD EPYC)."]}